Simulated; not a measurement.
{"series": "Adsorbed atoms at the step along [010] on TiN(100)", "what_changes": "the guest", "about": "These values are gathered from the members' own records, and the series may have further members that aren't given here. A pair of members is compared in the methods that have both. The methods disagree on it if two put it in opposite orders, each by more than any stated margin, and it's otherwise too close to tell if one is within that margin. Signs are counted likewise. A percentage is null where the mean size is within the margin. Agreement between methods doesn't show that they're right.", "quantities": [{"quantity": "the binding to the step, in eV", "methods_and_checks": ["Single points in VASP on PBEsol's structures, each stretched to the method's own bulk lattice, at 0 K and with no reconstruction. The method missed our check of whether guests gather at steps: r²SCAN+rVV10 matched 27 of 29 observations on our usual k-mesh, but so does always guessing steps. The cell's size is the largest numerical error that we found. In PBEsol tests of guests on Cu, Mo and Ru, terraces about 1.5 times as wide moved the binding by 0.01 to 0.12 eV, which is 5 to 40% of those over 0.1 eV."], "members": [{"member": "C", "note": "The single points leave forces of up to 0.62 eV/Å in r²SCAN+rVV10 and 0.87 eV/Å in RPBE, so relaxing further in those methods would change the energy more than usual. With the guest at its lowest site at the step, one of the host's atoms moves by 1.5 Å, so the surface is rearranging there, and a wider search might find a lower structure. ", "r²SCAN+rVV10": 1.1, "PBEsol": 1.23, "RPBE": 1.49}, {"member": "Cl", "r²SCAN+rVV10": 0.92, "PBEsol": 0.91, "RPBE": 0.74}, {"member": "Cu", "r²SCAN+rVV10": 1.28, "PBEsol": 1.38, "RPBE": 0.81}, {"member": "F", "r²SCAN+rVV10": 0.95, "PBEsol": 0.88, "RPBE": 0.73}, {"member": "H", "note": "The single points leave forces of up to 0.56 eV/Å in r²SCAN+rVV10, so relaxing further in that method would change the energy more than usual. ", "r²SCAN+rVV10": 0.95, "PBEsol": 0.98, "RPBE": 0.86}, {"member": "N", "note": "The single points leave forces of up to 0.51 eV/Å in RPBE, so relaxing further in that method would change the energy more than usual.", "r²SCAN+rVV10": 2.2, "PBEsol": 1.57, "RPBE": 1.81}, {"member": "O", "note": "The single points leave forces of up to 0.57 eV/Å in r²SCAN+rVV10 and 0.83 eV/Å in RPBE, so relaxing further in those methods would change the energy more than usual.", "r²SCAN+rVV10": 1.55, "PBEsol": 1.48, "RPBE": 1.17}], "agreement": {"margin": 0.05, "all methods": {"on_each_member's_sign": {"agree": 7, "disagree": 0}, "on_each_pair's_order": {"agree": 15, "disagree": 2, "too_close_to_tell": 4}}, "PBEsol against r²SCAN+rVV10": {"on_each_member's_sign": {"agree": 7, "disagree": 0}, "on_each_pair's_order": {"agree": 18, "disagree": 0, "too_close_to_tell": 3}, "mean_difference": -0.0743, "mean_absolute_difference_as_percent_of_the_mean_size": 11.6, "mean_absolute_difference_in_changes_between_members_as_percent_of_their_mean_size": 50.7}, "RPBE against r²SCAN+rVV10": {"on_each_member's_sign": {"agree": 7, "disagree": 0}, "on_each_pair's_order": {"agree": 15, "disagree": 2, "too_close_to_tell": 4}, "mean_difference": -0.191, "mean_absolute_difference_as_percent_of_the_mean_size": 23.7, "mean_absolute_difference_in_changes_between_members_as_percent_of_their_mean_size": 62.9}}}]}